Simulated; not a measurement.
{"formula": "K2PbMgO4", "space_group": "P2/m", "property": "band gap", "method": {"name": "HSE06, without phonons or spin–orbit coupling, but for the values that name the coupling", "program": "dft", "known_error": "In our tests on 150 semiconductors to which it gave 1 to 4 eV, HSE06 missed the measured gap by 0.3 eV on average, and was up to about 1 eV too narrow in ionic ones."}, "notes": ["The change that spin–orbit coupling makes to the gap is from HSE06 made self-consistent with it.", "Coordinates of k are in the reciprocal axes of the conventional cell."], "values": {"band_gap_eV": 2.76, "gap_type": "indirect", "valence_top_at": "zone-boundary point k = (0.5, 0.5, 0)", "conduction_bottom_at": "Γ", "least_direct_gap_eV": 3.1, "least_direct_gap_at": "Γ", "band_gap_with_spin_orbit_eV": 2.76, "least_direct_gap_with_spin_orbit_eV": 3.1}, "structure": {"cell": {"a": 5.589, "b": 3.334, "c": 6.368, "beta": 106.54}, "sites": [["K", "1a", 0, 0, 0], ["K", "1e", 0.5, 0.5, 0], ["Mg", "1f", 0, 0.5, 0.5], ["Pb", "1g", 0.5, 0, 0.5], ["O", "2m", 0.2299, 0, 0.6802], ["O", "2n", 0.2617, 0.5, 0.31]], "relaxed_in": "r²SCAN", "starting_structure": "a guess, made by putting other elements into a known structure and scaling its cell"}, "ground_state": {"method": "r²SCAN", "program": "dft", "energy_above_hull_meV_per_atom": 37, "band_gap_eV": 1.98, "band_gap_with_spin_orbit_eV": 1.99, "magnetic_order": "none"}, "run_times": {"this_property": ["HSE06 single point with band energies, 2 runs (8 atoms): 11 s (80 k-points, bands at 4 k-points) and 11 s (45 k-points, bands at 1 k-point) on 16 vCPUs (Intel Xeon).", "HSE06+SOC single point with band energies (8 atoms, 45 k-points, bands at 1 k-point): 24 s on 16 vCPUs (Intel Xeon).", "Together these used 12 vCPU-minutes."]}}